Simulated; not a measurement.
{"material": "R-3m Ge₄As₂Te₇(0001) on P4/nmm LaOF(101)", "family": "junctions of semiconductors and insulators", "design": {"substrate": "LaOF", "film": "Ge4As2Te7", "fit": 1}, "method": "One abrupt interface between two stoichiometric slabs in vacuum, at 0 K, with the film strained to the substrate. Indices are on the axes of each space group's standard setting. Each crystal was relaxed beforehand in r²SCAN+rVV10 in VASP. The learned potential PET-MAD ranked its faces and endings, and with D3 chose the arrangement, and but for magnetic metals and some other magnets set the film's thinning and inner displacements and each slab's far face, which DFT holds as they are. r²SCAN+rVV10 in our DFT code (PAW, 480 eV, dipole correction) relaxed up to 6 Å on each side of the interface, and the same atoms of each slab alone, for up to three pairs of endings. The values are those of the pair with the highest work of separation less the cost of its two cuts, which is the potential's less what the bare slabs gain in DFT. Band edges are those of the unstrained bulk crystals in HSE06, plus any spin–orbit shift, lined up by the atoms' potentials in each slab's middle, and followed to the interface along any field there. The spin–orbit shifts of Ge₄As₂Te₇ are HSE06's own, on that build. They're how far the whole zone's edges move, against the mean potential, when the coupling is turned on. The spin–orbit shifts of LaOF are from r²SCAN in VASP.", "check_against_measurements": {"summary": "The valence offsets were compared with published measurements on 103 pairs, whatever face was measured, and the conduction offsets on 40, many of them derived from measured gaps. They were 0.91 and 0.93 eV off (root mean square). Half of the valence offsets were within 0.38 eV, but 19 missed by over 1 eV, and the worst by 3.9 eV. Sorted afterwards, those with a face that is said to be made neutral by a partly filled plane, or with a warning of a field, did no better than predicting no change, and those with a gap of over 6 eV were about 1.2 eV off. The work and the dipole are unchecked. About a fifth of the library was added after this comparison: most of its magnets, ordered alloys and semimetals, every crystal of over 24 atoms, and those with Pr, Nd or a noble gas.", "properties": {"valence offset": {"bar": "missed, with a mean error in a change of 0.92 eV, against a bar of 0.35 and 1.76 for predicting no change", "least_change_taken_as_resolved": "0.95 eV"}, "conduction offset": {"bar": "missed, with a mean error in a change of 0.70 eV, against a bar of 0.35 and 1.42 for predicting no change", "least_change_taken_as_resolved": "0.95 eV"}}}, "known_limit": "Our DFT code often warns that a k-mesh, which is shifted off Γ, lacks the crystal's symmetry. For 107 bulk crystals with that warning, the HSE06 gaps were within 0.1 eV of VASP's. Its effect on the slabs is untested.", "warnings": ["Nothing tests how far the two crystals would react in time, or whether this interface could be grown. Other faces, endings or oxygen contents can give very different values."], "caution": "Some of these results are doubtful; see the notes after them.", "substrate": {"formula": "LaOF", "space_group": "P4/nmm", "lattice_lengths_A": [4.059, 4.059, 5.797], "face": "(101)", "cells_in_the_ending": 1, "outer_planes_before_relaxing": "OF, La₂ at 0.8 Å, OF at 1.7 Å", "on_the_relaxed_bare_face": "each element's outermost atom lies at a depth of 0.0 Å for O, 0.0 Å for F and 0.7 Å for La", "hse06_gap_eV": 6.38, "r2scan_rvv10_gap_without_spin_orbit_coupling_eV": 5.02, "spin_orbit_coupling_included": true, "bare_ionisation_energy_eV": 6.68, "bare_electron_affinity_eV": 0.3}, "film": {"formula": "Ge4As2Te7", "space_group": "R-3m", "lattice_lengths_A": [4.142, 4.142, 70.963], "face": "(0001)", "cells_in_the_ending": 1, "outer_planes_before_relaxing": "Te, As at 1.5 Å", "on_the_relaxed_bare_face": "each element's outermost atom lies at a depth of 0.0 Å for Te, 1.6 Å for As and 5.1 Å for Ge", "note": "The lattice lengths are the unstrained crystal's, and the bare levels the strained film's.", "hse06_gap_eV": 0.12, "r2scan_rvv10_gap_without_spin_orbit_coupling_eV": 0.11, "spin_orbit_coupling_included": true, "bare_ionisation_energy_eV": 4.42, "bare_electron_affinity_eV": 4.29}, "fit": "2 cells of Ge₄As₂Te₇(0001) on 1 of LaOF(101), with [1-210] along [010], in 28.7 Å² and 62 atoms; the film is strained by −1.4% and −2.0% in the plane and +1.8% along its normal", "values": {"valence_offset_eV": 2.37, "conduction_offset_eV": -3.89, "work_of_separation_J_per_m2": 0.38, "shortest_distance_across_A": 3.3, "interface_dipole_eV": 0.1, "alignment": "straddling (type I), with the lower conduction edge in Ge₄As₂Te₇ and the higher valence edge in Ge₄As₂Te₇"}, "standard_errors": {}, "definitions": {"valence_offset_eV": "The film's valence edge less the substrate's.", "conduction_offset_eV": "The film's conduction edge less the substrate's.", "work_of_separation_J_per_m2": "The energy to part the interface into two relaxed slabs, with the film still strained.", "shortest_distance_across_A": "The shortest distance between an atom of the substrate and one of the film.", "interface_dipole_eV": "How far joining raises the film's levels against the substrate's, from where a common vacuum level puts them."}, "search": ["the learned potential PET-MAD, with D3's dispersion, relaxed 32 placings, and has a work of separation of 0.44 J/m² for this one", "LaOF ends, before relaxing and in one cell of its face, in OF, La₂ at 0.8 Å, OF at 1.7 Å", "Ge₄As₂Te₇ ends, before relaxing and in one cell of its face, in Te, As at 1.5 Å"], "other_endings": [], "bonding": "shortest distance across 3.30 Å (Te–O, the film's atom first); contacts within 1.17 times their covalent radii and 0.7 Å of both atoms' shortest: Te–La 7.0 per nm² at 3.72–3.82 Å", "structure": {"cell_A": [[4.059, 0.0, 0.0], [0.0, 7.077, 0.0], [0.0, 0.0, 56.0]], "symbols": "O F La La O F O F La La O F O F La La O F O F La La O F O F La La O F O F La La O F Te As Te Ge Te Ge Te Ge Te Ge Te As Te Te As Te Ge Te Ge Te Ge Te Ge Te As Te", "substrate_atoms": 36, "positions_from_the_learned_potential_A": [[2.03, 1.32, 7.14], [0.0, 4.91, 7.16], [0.0, 0.35, 7.82], [2.03, 3.52, 8.03], [0.0, 2.5, 8.78], [2.03, 6.05, 8.81], [2.03, 3.67, 10.4], [0.0, 0.15, 10.39], [4.06, 2.65, 11.14], [2.03, 5.86, 11.36], [0.0, 4.84, 12.08], [2.03, 1.3, 12.08], [2.03, 6.01, 13.75], [0.0, 2.47, 13.75], [0.0, 4.98, 14.46], [2.03, 1.12, 14.69], [0.0, 0.09, 15.41], [2.03, 3.63, 15.41], [2.03, 1.26, 17.07], [0.0, 4.8, 17.07], [0.0, 0.23, 17.79], [2.03, 3.45, 18.01], [0.0, 2.42, 18.73], [2.03, 5.96, 18.73], [2.03, 3.58, 20.4], [0.0, 0.05, 20.4], [4.06, 2.57, 21.13], [2.03, 5.78, 21.36], [4.06, 4.76, 22.08], [2.03, 1.21, 22.08], [2.03, 5.93, 23.69], [0.0, 2.36, 23.65], [4.05, 4.91, 24.46], [2.02, 1.01, 24.66], [4.06, 0.04, 25.28], [2.04, 3.5, 25.18], [2.52, 5.64, 48.86], [2.44, 0.91, 47.29], [0.49, 6.81, 45.43], [2.45, 5.62, 43.73], [2.53, 0.91, 41.91], [0.42, 6.8, 40.16], [2.53, 5.62, 38.37], [2.45, 0.9, 36.58], [0.5, 6.8, 34.84], [0.42, 2.08, 33.01], [2.53, 0.88, 31.3], [0.37, 6.85, 29.42], [0.52, 2.07, 27.88], [0.49, 2.1, 48.86], [0.41, 4.45, 47.29], [2.52, 3.27, 45.43], [0.42, 2.08, 43.73], [0.5, 4.44, 41.91], [2.45, 3.26, 40.16], [0.5, 2.08, 38.37], [0.42, 4.44, 36.58], [2.53, 3.26, 34.84], [2.45, 5.62, 33.01], [0.51, 4.43, 31.31], [2.36, 3.32, 29.44], [2.52, 5.6, 27.87]], "relaxed_positions_A": [[2.03, 1.32, 7.14], [0.0, 4.91, 7.16], [0.0, 0.35, 7.82], [2.03, 3.52, 8.03], [0.0, 2.5, 8.78], [2.03, 6.05, 8.81], [2.03, 3.67, 10.4], [0.0, 0.15, 10.39], [4.06, 2.65, 11.14], [2.03, 5.86, 11.36], [0.0, 4.84, 12.08], [2.03, 1.3, 12.08], [2.03, 6.01, 13.75], [0.0, 2.47, 13.75], [0.0, 4.98, 14.46], [2.03, 1.12, 14.69], [0.0, 0.09, 15.41], [2.03, 3.63, 15.41], [2.03, 1.26, 17.07], [0.0, 4.8, 17.07], [0.0, 0.23, 17.79], [2.03, 3.45, 18.01], [0.0, 2.42, 18.73], [2.03, 5.96, 18.73], [2.03, 3.58, 20.4], [0.0, 0.05, 20.4], [4.06, 2.56, 21.12], [2.03, 5.78, 21.33], [4.06, 4.76, 22.07], [2.03, 1.21, 22.08], [2.03, 5.93, 23.7], [-0.0, 2.36, 23.66], [4.05, 4.9, 24.44], [2.02, 1.01, 24.63], [4.05, 0.04, 25.32], [2.03, 3.5, 25.23], [2.55, 5.61, 48.88], [2.47, 0.88, 47.31], [0.52, 6.77, 45.45], [2.48, 5.59, 43.76], [2.56, 0.87, 41.93], [0.45, 6.77, 40.19], [2.56, 5.59, 38.4], [2.48, 0.87, 36.61], [0.53, 6.77, 34.87], [0.45, 2.05, 33.04], [2.56, 0.85, 31.32], [0.37, 6.85, 29.43], [0.54, 2.04, 27.89], [0.52, 2.07, 48.88], [0.44, 4.42, 47.31], [2.55, 3.24, 45.45], [0.45, 2.05, 43.76], [0.53, 4.41, 41.93], [2.48, 3.23, 40.19], [0.53, 2.05, 38.4], [0.46, 4.41, 36.61], [2.56, 3.23, 34.87], [2.48, 5.58, 33.04], [0.54, 4.4, 31.33], [2.35, 3.33, 29.46], [2.55, 5.58, 27.89]], "largest_force_eV_per_A": 0.044}, "notes_on_the_results": {"warnings": ["Spin–orbit coupling may close or invert Ge₄As₂Te₇'s gap, so its edges may be out by a few tenths of an eV.", "The comparison with measurements had no search of the whole zone, and took every spin–orbit shift from r²SCAN, so it doesn't test how the edges of Ge₄As₂Te₇ are found here."]}, "run_times": ["structure search with the learned potential PET-MAD and D3 (62 atoms): 172 s on 16 vCPUs (AMD EPYC).", "r²SCAN+rVV10 potentials and edges of a bulk crystal in our DFT code, 2 runs (6 to 13 atoms): 4 to 8 s each on 16 vCPUs (AMD EPYC).", "HSE06 band edges of a bulk crystal in our DFT code, 2 runs (6 to 13 atoms): 8 to 43 s each on 16 vCPUs (AMD EPYC).", "r²SCAN+rVV10 relaxation of a slab in our DFT code, 3 runs (26 to 62 atoms): 40 to 137 s each on 16 vCPUs (AMD EPYC, Intel Xeon).", "r²SCAN+rVV10 single point of a slab in our DFT code, 3 runs (26 to 62 atoms): 29 to 171 s each on 16 vCPUs (AMD EPYC).", "HSE06 band edges of LaOF, at listed points and over the zone, in our DFT code (6 atoms): 26 s on 16 vCPUs (AMD EPYC).", "HSE06 band edges of Ge₄As₂Te₇, at listed points and over the zone, in our DFT code (13 atoms): 103 s on 16 vCPUs (AMD EPYC).", "HSE06 band edges of Ge₄As₂Te₇ over the zone, without and with spin–orbit coupling, each started from r²SCAN, in our DFT code (13 atoms): 436 s on 16 vCPUs (Intel Xeon)."]}